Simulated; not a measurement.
{"material": "P2₁/c La₂Si₂O₇(011) on R3c BiAlO₃(11-20)", "family": "junctions of semiconductors and insulators", "design": {"substrate": "BiAlO3", "film": "La2Si2O7", "fit": 1}, "method": "One abrupt interface between two stoichiometric slabs in vacuum, at 0 K, with the film strained to the substrate. Indices are on the axes of each space group's standard setting. Each crystal was relaxed beforehand in r²SCAN+rVV10 in VASP. The learned potential PET-MAD ranked its faces and endings, and with D3 chose the arrangement, and but for magnetic metals and some other magnets set the film's thinning and inner displacements and each slab's far face, which DFT holds as they are. r²SCAN+rVV10 in our DFT code (PAW, 480 eV, dipole correction) relaxed up to 6 Å on each side of the interface, and the same atoms of each slab alone, for up to three pairs of endings. The values are those of the pair with the highest work of separation less the cost of its two cuts, which is the potential's less what the bare slabs gain in DFT. That pair's bare substrate is then looked up in a table, made once beforehand, of the slabs that this library's calculations relaxed for the same cut of that face. The lowest in the same cell and on the same k-mesh is taken, unless one on another mesh, or in a smaller cell that tiles this one, is clearly lower. Any with more paired anions is passed over. The table's slab is run as it stands, in this cell and on this k-mesh, and here it's 0.14 J/m² lower than the search's own. So the work of separation, the substrate's bare levels and the dipole are that slab's. The bare film is the search's own, and may not be its lowest. The field that carries the joined cell's band edges to the interface is still fitted with the search's own slab. Band edges are those of the unstrained bulk crystals in HSE06, plus any spin–orbit shift, lined up by the atoms' potentials in each slab's middle, and followed to the interface along any field there. The spin–orbit shifts of BiAlO₃ are HSE06's own, on that build. They're how far the whole zone's edges move, against the mean potential, when the coupling is turned on. The spin–orbit shifts of La₂Si₂O₇ are from r²SCAN in VASP.", "check_against_measurements": {"summary": "The valence offsets were compared with published measurements on 103 pairs, whatever face was measured, and the conduction offsets on 40, many of them derived from measured gaps. They were 0.91 and 0.93 eV off (root mean square). Half of the valence offsets were within 0.38 eV, but 19 missed by over 1 eV, and the worst by 3.9 eV. Sorted afterwards, those with a face that is said to be made neutral by a partly filled plane, or with a warning of a field, did no better than predicting no change, and those with a gap of over 6 eV were about 1.2 eV off. The work and the dipole are unchecked. About a fifth of the library was added after this comparison: most of its magnets, ordered alloys and semimetals, every crystal of over 24 atoms, and those with Pr, Nd or a noble gas.", "properties": {"valence offset": {"bar": "missed, with a mean error in a change of 0.92 eV, against a bar of 0.35 and 1.76 for predicting no change", "least_change_taken_as_resolved": "0.95 eV"}, "conduction offset": {"bar": "missed, with a mean error in a change of 0.70 eV, against a bar of 0.35 and 1.42 for predicting no change", "least_change_taken_as_resolved": "0.95 eV"}}}, "known_limit": "Our DFT code often warns that a k-mesh, which is shifted off Γ, lacks the crystal's symmetry. For 107 bulk crystals with that warning, the HSE06 gaps were within 0.1 eV of VASP's. Its effect on the slabs is untested.", "warnings": ["Only those faces of La₂Si₂O₇ that have small cells were tried, so it may have one of lower energy.", "Nothing tests how far the two crystals would react in time, or whether this interface could be grown. Other faces, endings or oxygen contents can give very different values."], "caution": "Some of these results are doubtful; see the notes after them.", "substrate": {"formula": "BiAlO3", "space_group": "R3c", "lattice_lengths_A": [5.351, 5.351, 13.242], "face": "(11-20)", "cells_in_the_ending": 1, "outer_planes_before_relaxing": "O₂, Bi₂Al₂O at 1.4 Å, O at 1.7 Å, O₄ at 2.8 Å (the cut goes through a plane of O₄, and leaves it partly filled, with O₂)", "on_the_relaxed_bare_face": "each element's outermost atom lies at a depth of 0.0 Å for Bi, 0.5 Å for O and 1.5 Å for Al", "hse06_gap_eV": 3.56, "r2scan_rvv10_gap_without_spin_orbit_coupling_eV": 3.33, "spin_orbit_coupling_included": true, "bare_ionisation_energy_eV": null, "bare_electron_affinity_eV": null}, "film": {"formula": "La2Si2O7", "space_group": "P2_1/c", "lattice_lengths_A": [5.424, 8.746, 14.177], "face": "(011)", "cells_in_the_ending": 1, "outer_planes_before_relaxing": "La, La at 0.4 Å, O₂ at 0.9 Å, O₃ at 1.4 Å (the cut goes through a plane of La₂O, and leaves it partly filled, with La)", "on_the_relaxed_bare_face": "each element's outermost atom lies at a depth of 0.0 Å for La, 0.2 Å for O and 1.2 Å for Si", "note": "The lattice lengths are the unstrained crystal's, and the bare levels the strained film's.", "hse06_gap_eV": 6.95, "r2scan_rvv10_gap_without_spin_orbit_coupling_eV": 5.57, "spin_orbit_coupling_included": true, "bare_ionisation_energy_eV": 4.96, "bare_electron_affinity_eV": -1.99}, "fit": "1 cell of La₂Si₂O₇(011) on 2 of BiAlO₃(11-20), with [100] along [1-10-1], in 81.8 Å² and 272 atoms; the film is strained by −0.7% and −3.8% in the plane and +2.1% along its normal", "values": {"valence_offset_eV": -0.76, "conduction_offset_eV": 2.63, "work_of_separation_J_per_m2": null, "shortest_distance_across_A": 2.11, "interface_dipole_eV": null, "alignment": "straddling (type I), with the lower conduction edge in BiAlO₃ and the higher valence edge in BiAlO₃"}, "standard_errors": {}, "definitions": {"valence_offset_eV": "The film's valence edge less the substrate's.", "conduction_offset_eV": "The film's conduction edge less the substrate's.", "work_of_separation_J_per_m2": "The energy to part the interface into two relaxed slabs, with the film still strained.", "shortest_distance_across_A": "The shortest distance between an atom of the substrate and one of the film.", "interface_dipole_eV": "How far joining raises the film's levels against the substrate's, from where a common vacuum level puts them."}, "search": ["BiAlO₃ ends, before relaxing and in one cell of its face, in O₂, Bi₂Al₂O at 1.4 Å, O at 1.7 Å, O₄ at 2.8 Å (the cut goes through a plane of O₄, and leaves it partly filled, with O₂)", "La₂Si₂O₇ ends, before relaxing and in one cell of its face, in La, La at 0.4 Å, O₂ at 0.9 Å, O₃ at 1.4 Å (the cut goes through a plane of La₂O, and leaves it partly filled, with La)"], "other_endings": null, "bonding": "shortest distance across 2.11 Å (O–Bi, the film's atom first); contacts within 1.17 times their covalent radii and 0.7 Å of both atoms' shortest: O–Bi 3.7 per nm² at 2.11–2.26 Å, La–O 7.3 per nm² at 2.36–2.79 Å", "structure": {"cell_A": [[5.388, 0.0, 0.0], [0.146, 15.187, 0.0], [0.0, 0.0, 56.0]], "symbols": "O O O Bi Bi Al Al O O O O O O Bi Bi Al Al O O O O O O Bi Bi Al Al O O O O O O Bi Bi Al Al O O O O O O Bi Bi Al Al O O O O O O Bi Bi Al Al O O O O O O Bi Bi Al Al O O O O O O Bi Bi Al Al O O O O O O Bi Bi Al Al O O O O O O Bi Bi Al Al O O O O O O Bi Bi Al Al O O O O O O Bi Bi Al Al O O O O O O Bi Bi Al Al O O O O O O Bi Bi Al Al O O O La La O O O O O La O Si O O Si O Si Si O O O La O O O O La O O O Si Si O Si O O Si O La O O O O O La La La La O O O O O La O Si O O Si O Si Si O O O La O O O O La O O O Si Si O Si O O Si O La O O O O O La La La La O O O O O La O Si O O Si O Si Si O O O La O O O O La O O O Si Si O Si O O Si O La O O O O O La La", "substrate_atoms": 140, "positions_from_the_learned_potential_A": [[1.52, 5.85, 7.27], [2.09, 2.39, 7.09], [3.32, 0.11, 7.94], [0.17, 0.0, 8.33], [0.89, 3.89, 7.88], [2.9, 6.04, 8.52], [3.02, 1.84, 8.47], [2.83, 4.23, 8.79], [4.53, 1.93, 9.47], [1.7, 6.45, 9.8], [4.52, 6.17, 9.59], [1.82, 1.91, 9.84], [0.56, 4.07, 10.78], [2.76, 3.93, 11.09], [2.68, 0.22, 11.23], [0.26, 2.15, 10.96], [0.34, 5.93, 11.04], [0.4, 0.29, 11.39], [1.91, 5.86, 12.28], [4.4, 2.4, 12.33], [1.73, 2.33, 12.43], [4.62, 5.86, 12.56], [3.15, 0.26, 13.53], [0.06, 0.04, 13.75], [0.1, 3.84, 13.75], [3.06, 5.91, 13.75], [3.02, 2.12, 13.75], [3.19, 4.06, 13.96], [4.58, 2.07, 14.94], [1.71, 6.17, 15.02], [4.41, 6.17, 15.15], [1.89, 2.07, 15.23], [0.5, 4.06, 16.21], [2.79, 3.84, 16.42], [2.76, 0.04, 16.42], [0.33, 2.12, 16.42], [0.37, 5.91, 16.42], [0.46, 0.26, 16.64], [1.92, 5.86, 17.61], [4.37, 2.37, 17.7], [1.68, 2.37, 17.83], [4.62, 5.86, 17.91], [3.15, 0.26, 18.89], [0.06, 0.04, 19.1], [0.1, 3.84, 19.1], [3.06, 5.91, 19.1], [3.02, 2.12, 19.1], [3.19, 4.06, 19.31], [4.53, 2.05, 20.37], [1.72, 6.18, 20.35], [4.41, 6.13, 20.55], [1.83, 1.99, 20.53], [0.54, 4.03, 21.55], [2.8, 4.0, 21.71], [2.8, 0.11, 21.55], [0.37, 2.16, 21.77], [0.27, 5.95, 21.94], [0.49, 0.28, 22.06], [1.9, 5.76, 22.88], [4.61, 2.27, 23.28], [1.91, 2.41, 23.14], [4.54, 5.61, 23.39], [3.32, 0.13, 24.71], [0.21, 0.16, 24.3], [0.32, 3.63, 24.67], [3.08, 6.21, 24.12], [2.96, 1.96, 24.55], [3.88, 3.06, 25.6], [2.33, 5.68, 25.58], [1.48, 1.87, 25.64], [1.59, 13.44, 7.27], [2.16, 9.99, 7.09], [3.39, 7.7, 7.94], [0.24, 7.6, 8.33], [0.96, 11.48, 7.88], [2.97, 13.64, 8.52], [3.09, 9.43, 8.47], [2.9, 11.82, 8.79], [4.6, 9.52, 9.47], [1.77, 14.04, 9.8], [4.59, 13.76, 9.59], [1.9, 9.5, 9.84], [0.63, 11.66, 10.78], [2.84, 11.52, 11.09], [2.75, 7.82, 11.23], [0.33, 9.75, 10.96], [0.41, 13.53, 11.04], [0.47, 7.89, 11.39], [1.99, 13.45, 12.28], [4.47, 9.99, 12.33], [1.8, 9.92, 12.43], [4.69, 13.46, 12.56], [3.23, 7.85, 13.53], [0.14, 7.64, 13.75], [0.17, 11.43, 13.75], [3.13, 13.51, 13.75], [3.1, 9.71, 13.75], [3.26, 11.65, 13.96], [4.65, 9.66, 14.94], [1.78, 13.76, 15.02], [4.48, 13.76, 15.15], [1.96, 9.66, 15.23], [0.57, 11.65, 16.21], [2.87, 11.43, 16.42], [2.83, 7.64, 16.42], [0.4, 9.71, 16.42], [0.44, 13.51, 16.42], [0.53, 7.85, 16.64], [2.0, 13.46, 17.61], [4.44, 9.96, 17.7], [1.75, 9.96, 17.83], [4.69, 13.46, 17.91], [3.23, 7.85, 18.89], [0.14, 7.64, 19.1], [0.17, 11.43, 19.1], [3.13, 13.51, 19.1], [3.1, 9.71, 19.1], [3.26, 11.65, 19.31], [4.6, 9.68, 20.37], [1.78, 13.84, 20.34], [4.47, 13.79, 20.54], [1.95, 9.63, 20.58], [0.54, 11.66, 21.53], [2.87, 11.36, 21.76], [2.69, 7.76, 21.63], [0.28, 9.71, 21.98], [0.46, 13.47, 21.79], [0.52, 7.85, 22.0], [2.08, 13.47, 22.82], [4.34, 9.96, 23.21], [1.7, 10.1, 23.21], [4.78, 13.44, 23.4], [2.92, 7.92, 24.42], [1.45, 7.61, 26.34], [0.29, 11.73, 24.9], [3.06, 13.46, 24.29], [2.98, 9.74, 24.43], [3.45, 11.8, 24.93], [1.55, 13.65, 25.36], [2.31, 9.65, 26.13], [5.17, 6.87, 48.91], [4.93, 1.28, 48.77], [1.34, 8.51, 48.69], [3.99, 8.77, 48.4], [2.64, 0.83, 48.49], [5.44, 14.58, 47.93], [3.4, 5.75, 48.18], [5.38, 10.73, 47.6], [0.99, 2.55, 47.41], [2.55, 8.76, 47.64], [0.88, 5.74, 47.29], [3.74, 2.73, 47.31], [2.41, 1.8, 47.22], [4.05, 12.57, 46.88], [2.44, 6.0, 46.89], [5.29, 13.58, 46.68], [2.26, 10.16, 46.93], [1.16, 12.57, 46.58], [2.58, 7.58, 46.51], [5.12, 4.0, 45.91], [2.43, 1.17, 45.68], [2.88, 5.14, 45.61], [4.88, 10.34, 45.47], [5.19, 14.47, 45.32], [2.64, 11.59, 45.0], [5.38, 8.04, 44.42], [1.19, 3.07, 44.26], [0.13, 5.44, 44.03], [2.4, 2.0, 44.28], [5.22, 9.62, 44.08], [3.77, 2.86, 44.0], [5.26, 13.9, 43.82], [4.02, 12.87, 43.49], [1.18, 10.17, 43.37], [5.34, 6.87, 43.34], [1.23, 13.11, 43.4], [2.53, 5.0, 43.27], [3.98, 9.93, 43.07], [2.07, 1.18, 42.93], [4.99, 15.07, 42.76], [3.98, 6.83, 42.44], [1.17, 6.95, 42.24], [5.25, 2.11, 42.08], [2.7, 14.44, 41.88], [5.29, 11.63, 41.65], [2.6, 8.77, 41.45], [1.28, 3.93, 41.29], [3.86, 4.05, 41.09], [3.01, 11.0, 40.76], [0.38, 9.69, 40.6], [3.86, 0.95, 40.46], [5.31, 5.88, 40.27], [1.37, 12.96, 40.13], [2.5, 4.01, 40.19], [1.27, 0.71, 40.16], [3.97, 13.2, 40.04], [2.73, 12.18, 39.71], [4.03, 7.99, 39.59], [2.63, 1.24, 39.45], [5.39, 8.84, 39.29], [2.24, 5.37, 39.39], [1.25, 7.82, 39.19], [2.48, 2.82, 39.11], [5.37, 14.59, 38.61], [2.74, 11.69, 38.16], [2.97, 0.45, 38.09], [4.85, 5.76, 38.01], [5.24, 9.72, 37.93], [2.6, 6.82, 37.48], [5.34, 3.4, 36.99], [1.33, 13.58, 36.9], [0.19, 0.84, 36.7], [2.58, 12.56, 36.8], [5.19, 4.98, 36.65], [3.93, 13.41, 36.5], [5.24, 9.23, 36.39], [4.0, 8.21, 36.06], [1.17, 5.51, 35.93], [5.32, 2.2, 35.9], [1.22, 8.45, 35.97], [2.52, 0.34, 35.83], [3.96, 5.26, 35.64], [2.2, 11.71, 35.49], [4.97, 10.4, 35.33], [3.97, 2.17, 35.0], [1.16, 2.29, 34.8], [5.38, 12.64, 34.65], [2.68, 9.77, 34.45], [5.27, 6.96, 34.21], [2.58, 4.1, 34.01], [1.41, 14.45, 33.86], [3.99, 14.58, 33.66], [2.99, 6.33, 33.33], [0.36, 5.03, 33.17], [3.99, 11.48, 33.02], [5.3, 1.22, 32.83], [1.35, 8.29, 32.69], [2.64, 14.55, 32.77], [1.38, 11.26, 32.83], [3.95, 8.53, 32.63], [2.72, 7.52, 32.26], [4.03, 3.4, 32.12], [2.71, 11.77, 32.04], [5.41, 4.24, 31.83], [2.31, 0.81, 32.13], [1.17, 3.11, 31.79], [2.59, 13.36, 31.69], [5.27, 9.9, 31.06], [2.77, 7.09, 30.7], [2.91, 10.93, 30.69], [4.85, 0.55, 30.66], [5.44, 5.27, 30.57], [2.84, 2.22, 30.25], [0.5, 14.08, 28.59], [1.34, 8.86, 29.24], [0.2, 11.67, 29.55], [2.71, 7.97, 29.31], [5.29, 0.42, 29.12], [3.92, 9.01, 29.18], [0.32, 4.56, 29.1], [4.58, 3.4, 29.07], [1.29, 1.16, 28.79], [5.1, 12.64, 28.38], [1.84, 4.02, 29.12], [2.37, 10.83, 28.35], [4.04, 0.83, 28.21], [2.7, 6.99, 27.97], [0.07, 5.44, 27.76], [3.54, 12.97, 28.12], [0.34, 11.87, 27.07], [3.25, 4.58, 27.42], [2.47, 14.99, 27.22]], "relaxed_positions_A": [[1.52, 5.85, 7.27], [2.09, 2.39, 7.09], [3.32, 0.11, 7.94], [0.17, 0.0, 8.33], [0.89, 3.89, 7.88], [2.9, 6.04, 8.52], [3.02, 1.84, 8.47], [2.83, 4.23, 8.79], [4.53, 1.93, 9.47], [1.7, 6.45, 9.8], [4.52, 6.17, 9.59], [1.82, 1.91, 9.84], [0.56, 4.07, 10.78], [2.76, 3.93, 11.09], [2.68, 0.22, 11.23], [0.26, 2.15, 10.96], [0.34, 5.93, 11.04], [0.4, 0.29, 11.39], [1.91, 5.86, 12.28], [4.4, 2.4, 12.33], [1.73, 2.33, 12.43], [4.62, 5.86, 12.56], [3.15, 0.26, 13.53], [0.06, 0.04, 13.75], [0.1, 3.84, 13.75], [3.06, 5.91, 13.75], [3.02, 2.12, 13.75], [3.19, 4.06, 13.96], [4.58, 2.07, 14.94], [1.71, 6.17, 15.02], [4.41, 6.17, 15.15], [1.89, 2.07, 15.23], [0.5, 4.06, 16.21], [2.79, 3.84, 16.42], [2.76, 0.04, 16.42], [0.33, 2.12, 16.42], [0.37, 5.91, 16.42], [0.46, 0.26, 16.64], [1.92, 5.86, 17.61], [4.37, 2.37, 17.7], [1.68, 2.37, 17.83], [4.62, 5.86, 17.91], [3.15, 0.26, 18.89], [0.06, 0.04, 19.1], [0.1, 3.84, 19.1], [3.06, 5.91, 19.1], [3.02, 2.12, 19.1], [3.19, 4.06, 19.31], [4.56, 2.02, 20.31], [1.75, 6.19, 20.36], [4.39, 6.2, 20.52], [1.84, 2.04, 20.57], [0.43, 4.11, 21.48], [2.71, 4.09, 21.73], [2.75, 0.15, 21.61], [0.28, 2.21, 21.8], [0.12, 6.01, 22.01], [0.51, 0.31, 22.2], [1.69, 5.8, 23.0], [4.37, 2.49, 23.1], [1.71, 2.59, 23.15], [4.28, 5.76, 23.34], [3.05, 0.3, 24.2], [0.09, -0.03, 24.49], [0.35, 3.69, 24.61], [2.86, 6.26, 24.26], [3.03, 2.06, 24.4], [4.31, 2.46, 25.62], [2.25, 5.42, 25.7], [1.77, 2.47, 25.66], [1.59, 13.44, 7.27], [2.16, 9.99, 7.09], [3.39, 7.7, 7.94], [0.24, 7.6, 8.33], [0.96, 11.48, 7.88], [2.97, 13.64, 8.52], [3.09, 9.43, 8.47], [2.9, 11.82, 8.79], [4.6, 9.52, 9.47], [1.77, 14.04, 9.8], [4.59, 13.76, 9.59], [1.9, 9.5, 9.84], [0.63, 11.66, 10.78], [2.84, 11.52, 11.09], [2.75, 7.82, 11.23], [0.33, 9.75, 10.96], [0.41, 13.53, 11.04], [0.47, 7.89, 11.39], [1.99, 13.45, 12.28], [4.47, 9.99, 12.33], [1.8, 9.92, 12.43], [4.69, 13.46, 12.56], [3.23, 7.85, 13.53], [0.14, 7.64, 13.75], [0.17, 11.43, 13.75], [3.13, 13.51, 13.75], [3.1, 9.71, 13.75], [3.26, 11.65, 13.96], [4.65, 9.66, 14.94], [1.78, 13.76, 15.02], [4.48, 13.76, 15.15], [1.96, 9.66, 15.23], [0.57, 11.65, 16.21], [2.87, 11.43, 16.42], [2.83, 7.64, 16.42], [0.4, 9.71, 16.42], [0.44, 13.51, 16.42], [0.53, 7.85, 16.64], [2.0, 13.46, 17.61], [4.44, 9.96, 17.7], [1.75, 9.96, 17.83], [4.69, 13.46, 17.91], [3.23, 7.85, 18.89], [0.14, 7.64, 19.1], [0.17, 11.43, 19.1], [3.13, 13.51, 19.1], [3.1, 9.71, 19.1], [3.26, 11.65, 19.31], [4.65, 9.67, 20.31], [1.76, 13.85, 20.35], [4.49, 13.8, 20.53], [1.97, 9.61, 20.59], [0.58, 11.64, 21.49], [2.88, 11.39, 21.79], [2.65, 7.74, 21.63], [0.32, 9.75, 21.96], [0.46, 13.45, 21.8], [0.5, 7.89, 21.98], [2.09, 13.37, 22.83], [4.38, 10.02, 23.16], [1.77, 10.09, 23.25], [4.74, 13.46, 23.31], [2.84, 7.91, 24.74], [1.13, 6.7, 27.11], [0.01, 11.68, 25.25], [3.06, 13.72, 24.29], [3.12, 9.57, 24.34], [4.2, 13.41, 25.7], [1.59, 13.64, 25.36], [3.55, 10.51, 25.8], [5.39, 6.26, 49.04], [5.14, 0.67, 48.89], [1.55, 7.9, 48.81], [4.21, 8.16, 48.52], [2.86, 0.22, 48.61], [5.66, 13.97, 48.05], [3.61, 5.14, 48.31], [5.59, 10.12, 47.73], [1.21, 1.94, 47.54], [2.77, 8.15, 47.76], [1.09, 5.13, 47.41], [3.96, 2.12, 47.44], [2.63, 1.19, 47.34], [4.26, 11.96, 47.0], [2.66, 5.39, 47.01], [5.51, 12.97, 46.81], [2.47, 9.55, 47.06], [1.38, 11.96, 46.7], [2.8, 6.97, 46.63], [5.34, 3.39, 46.03], [2.65, 0.56, 45.8], [3.1, 4.53, 45.73], [5.1, 9.73, 45.6], [5.41, 13.86, 45.44], [2.85, 10.98, 45.13], [5.59, 7.43, 44.54], [1.4, 2.47, 44.38], [0.34, 4.83, 44.15], [2.62, 1.39, 44.4], [5.43, 9.01, 44.2], [3.99, 2.25, 44.13], [5.47, 13.29, 43.94], [4.23, 12.26, 43.61], [1.4, 9.56, 43.49], [5.56, 6.26, 43.46], [1.45, 12.5, 43.53], [2.75, 4.39, 43.39], [4.2, 9.32, 43.2], [2.29, 0.57, 43.05], [5.2, 14.46, 42.89], [4.2, 6.22, 42.56], [1.39, 6.34, 42.36], [5.46, 1.5, 42.21], [2.92, 13.83, 42.01], [5.5, 11.02, 41.77], [2.81, 8.16, 41.57], [1.5, 3.32, 41.42], [4.08, 3.44, 41.22], [3.22, 10.39, 40.89], [0.59, 9.09, 40.73], [4.08, 0.34, 40.58], [5.53, 5.28, 40.39], [1.58, 12.35, 40.25], [2.72, 3.41, 40.32], [1.48, 0.1, 40.29], [4.19, 12.59, 40.16], [2.95, 11.57, 39.83], [4.25, 7.39, 39.71], [2.85, 0.63, 39.57], [5.61, 8.23, 39.42], [2.46, 4.76, 39.52], [1.46, 7.21, 39.32], [2.7, 2.21, 39.24], [5.58, 13.98, 38.74], [2.95, 11.08, 38.29], [3.19, -0.15, 38.21], [5.07, 5.15, 38.14], [5.46, 9.11, 38.05], [2.82, 6.21, 37.61], [5.56, 2.79, 37.11], [1.55, 12.97, 37.03], [0.41, 0.23, 36.82], [2.79, 11.95, 36.92], [5.41, 4.37, 36.78], [4.15, 12.8, 36.63], [5.46, 8.62, 36.51], [4.22, 7.6, 36.18], [1.38, 4.9, 36.06], [5.54, 1.6, 36.03], [1.43, 7.84, 36.09], [2.73, -0.27, 35.96], [4.18, 4.65, 35.76], [2.42, 11.1, 35.62], [5.19, 9.79, 35.45], [4.18, 1.56, 35.13], [1.37, 1.68, 34.93], [5.59, 12.03, 34.77], [2.9, 9.16, 34.57], [5.49, 6.35, 34.34], [2.8, 3.49, 34.14], [1.63, 13.84, 33.98], [4.2, 13.97, 33.78], [3.21, 5.72, 33.45], [0.58, 4.42, 33.3], [4.21, 10.87, 33.15], [5.51, 0.61, 32.96], [1.57, 7.68, 32.82], [2.85, 13.93, 32.89], [1.62, 10.59, 32.84], [4.17, 7.94, 32.76], [2.94, 6.91, 32.41], [4.23, 2.78, 32.21], [2.97, 11.14, 32.11], [5.6, 3.63, 31.96], [2.51, 0.16, 32.18], [1.4, 2.54, 31.9], [2.83, 12.73, 31.8], [5.56, 9.25, 31.29], [2.99, 6.46, 30.86], [3.29, 10.28, 30.78], [5.11, 0.31, 30.72], [5.54, 4.63, 30.66], [2.94, 1.6, 30.31], [0.73, 13.47, 29.2], [1.6, 8.09, 29.22], [0.68, 10.85, 29.65], [2.98, 7.21, 29.42], [5.48, -0.11, 29.22], [4.2, 8.22, 29.16], [0.33, 3.95, 29.17], [4.53, 2.89, 28.98], [1.45, 0.54, 28.65], [5.53, 12.03, 28.71], [1.8, 3.34, 29.09], [2.77, 10.12, 28.44], [4.17, 0.07, 28.32], [2.82, 6.1, 28.22], [0.14, 4.98, 27.86], [3.94, 12.13, 28.49], [0.95, 11.7, 27.3], [3.12, 3.7, 27.25], [2.66, 13.93, 27.52]], "largest_force_eV_per_A": 0.044}, "notes_on_the_results": {"warnings": ["BiAlO₃'s bare levels, and so the dipole, are those of its partly filled plane, and may be far from a real surface's. So may the line-up, where the crystals hardly bond.", "Alone, the slab of La₂Si₂O₇ has states deep in its gap, as a face that isn't fully reconstructed does. Its bare levels, the dipole and the work may therefore be far from a real surface's, and so may the line-up where the crystals hardly bond.", "The joined cell has rearranged, moving an atom of Bi in BiAlO₃ by 3.0 Å, and another search could end elsewhere.", "The crystals have begun to react or mix, and the values include that. These atoms have lost at least half of their shortest bonds to their own crystal, and are bonded to the other: 2 O of BiAlO₃ (from Al to La) and 1 Bi of BiAlO₃ (from O to O).", "Alone, the slab of BiAlO₃ has rearranged, moving an atom of O by 2.3 Å. Its bare levels are that slab's, and the work is measured against it.", "The method joins the film to the table's slab again only where under 0.5 J/m² of work is left, so this joined cell is the search's own, and may not be the lowest. A lower one would have a higher work, and could have another line-up and dipole.", "The comparison with measurements had each search's own bare slabs and joined cell, so it doesn't test a work that is found this way.", "The comparison with measurements had no search of the whole zone, and took every spin–orbit shift from r²SCAN, so it doesn't test how the edges of BiAlO₃ are found here."], "why_null": "Values of bare_ionisation_energy_eV, bare_electron_affinity_eV, work_of_separation_J_per_m2, interface_dipole_eV and other_endings that aren't known to be sound are left out."}, "run_times": ["structure search with the learned potential PET-MAD and D3 (272 atoms): 1,609 s on 16 vCPUs (AMD EPYC).", "r²SCAN+rVV10 potentials and edges of a bulk crystal in our DFT code, 2 runs (10 to 44 atoms): 5 to 11 s each on 16 vCPUs (AMD EPYC).", "HSE06 band edges of a bulk crystal in our DFT code (10 atoms): 10 s on 16 vCPUs (AMD EPYC).", "HSE06 band edges of a bulk crystal in our DFT code (44 atoms): 19 s on 60 vCPUs (AMD EPYC).", "r²SCAN+rVV10 relaxation of a slab in our DFT code, 8 runs (132 to 272 atoms): 203 to 3,700 s each on 16 vCPUs (AMD EPYC, Intel Xeon).", "r²SCAN+rVV10 single point of a slab in our DFT code, 7 runs (132 to 272 atoms): 68 to 527 s each on 16 vCPUs (AMD EPYC, Intel Xeon).", "r²SCAN+rVV10 single point of the table's slab in our DFT code (140 atoms): 91 s on 16 vCPUs (AMD EPYC).", "HSE06 band edges of BiAlO₃, at listed points and over the zone, in our DFT code (10 atoms): 27 s on 16 vCPUs (AMD EPYC).", "HSE06 band edges of BiAlO₃ over the zone, without and with spin–orbit coupling, each started from r²SCAN, in our DFT code (10 atoms): 549 s on 16 vCPUs (Intel Xeon).", "HSE06 band edges of La₂Si₂O₇, at listed points and over the zone, in our DFT code (44 atoms): 33 s on 16 vCPUs (Intel Xeon)."]}